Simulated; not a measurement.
{"reaction": "Ni(acac)2 + HCl → Ni(acac)Cl + Hacac", "what": "Protolysis in the gas: the Cl of HCl takes the place of acac on Ni, and that leaves with its H.", "abbreviations": {"Hacac": "acetylacetone (enol), C5H8O2", "acac": "acetylacetonate, C5H7O2"}, "about": "One reaction of two uncharged molecules in the gas. The first is a precursor for atomic layer or chemical vapour deposition, a fragment of one or the product of its earlier exchanges, and the other a co-reactant, etchant, by-product or radical that it may meet. Such reactions run where doses overlap, and are only analogues of those on a surface. The reaction was listed by rule, so the same pair may react faster in another way, and its molecules may never have been made. Each is taken as a monomer, though some, such as BH3 and many of Al's, dimerise. Formulas show which atoms are joined, and no multiple bonds.", "method": {"program": "PySCF 2.15.1, in Gaussian basis sets with density fitting. Elements beyond Kr have scalar-relativistic core potentials, and lighter ones no relativity.", "search": "The learned potential OrbMol-v2 searched each molecule's shapes, conformers and spins. It sought the path from random guesses with the bonds half made, and by drawing the free molecules together, and followed each saddle down on both sides. Isomers of one complex are taken to interconvert freely.", "structures": "The lowest few forms of each molecule and the lowest path's saddles were relaxed in ωB97X-D3(BJ), in def2-TZVP with def2-SVP on C and H. So were that path's intermediates, and the reactants' complex and the deepest one where the potential binds them by over 34 kJ/mol, in one whole spin. That functional also gave the harmonic vibrations (by finite differences), the dipoles, the Mayer bond orders and the Hirshfeld charges, whose free atoms are spherical, spin-restricted Hartree–Fock ones. A structure that is marked as repeated is ωB97X-V's instead, as are its vibrations.", "energies": "Single points on those structures in def2-TZVPD, with no counterpoise correction. ωB97M-V is the main method, and each molecule has the spin that is lowest in it. Open shells are unrestricted, and so is a singlet saddle, pair's complex or molecule with a partly filled d shell, where ωB97X-D3(BJ) finds that lower. Those states were tested for stability only in that functional, from which the others start. The d⁰ molecules of Cr, Ru and Os were tested too, unless a doubt says otherwise, but are taken as open shells only where all four functionals prefer that by 8 kJ/mol or more, since exact exchange favours it. Other singlet molecules are restricted and untested. r²SCAN has no exact exchange, and usually puts barriers too low. Spin–orbit coupling is left out, but for the levels of free O, OH and halogen atoms, which are from separate first-order PBE0 runs in our DFT code.", "thermal_terms": "Ideal gases at 1 bar, of rigid rotors with unscaled harmonic vibrations, each in one conformer. The entropy of modes under about 100 cm⁻¹ is damped by Grimme's formula. All the methods share these terms.", "rates": "Transition-state theory from the free reactants over each saddle, with Eckart's tunnelling. That is in series with their meeting, as hard spheres 5 Å across, and with the products' parting, by detailed balance with such a meeting (or for a single product, with its falling apart at kT/h). They're forward rates, in the limit of high pressure, with any complex in a steady state. An error of 10 kJ/mol changes one eightfold at 300 °C. The shared entropies' error can be tenfold too, and isn't in the spread."}, "known_errors": ["Against measurements on small molecules, ωB97M-V missed three of our five marks. Its reaction enthalpies are off by 7 kJ/mol on average (8%) in 27 cases with no transition metal, which passed, and by 20 (24%) in 14 with one, which missed. Its 16 rates of abstraction are off threefold on average, which passed. Its 12 other rates are off twentyfold, and their changes between like cases by 106%, which missed. The worst are its only two of transition metals: Ti(NMe2)4 with NH3 is ten million times too slow, for no known reason, and Fe(CO)4 with H2, which changes spin, 20,000 times too fast. Its 20 activation energies are off by 7 kJ/mol (42%), which missed. In that order CCSD(T), which lacks that Ti case, is off by 6%, 16%, elevenfold, eightfold and 21%. Four more cases have no calculated rate. Nearly all the rates are of silanes and germanes, and none is of Mo, W, Ru, Rh or Ir, nor of an exchange between centres, a silylation, an addition to an oxo or a transfer of O.", "In 47 random cases with a rate, most of them small, a separate search from other random starts gave one over ten times higher in 1 (2%), by 300,000 times, and over ten times lower in 2.", "DFT refines only the potential's lowest saddle for a stage, unless that fails. "], "molecules": {"Ni(acac)2": {"spin": "triplet", "other_spins_over_it_kJ_mol": {"singlet": {"ωB97M-V": 2.5, "PW6B95-D3(BJ)": -3.7, "PBE0-D3(BJ)": 3.9, "r²SCAN-D4": -16.6}}, "reacting_bonds": ["Ni–O 1.93 Å, order 0.53; summed over that group's 2 donor atoms, 1.03"], "charges_e": ["Ni +0.42"], "dipole_D": 0.79, "symmetry_number": 2}, "HCl": {"spin": "singlet", "reacting_bonds": ["H–Cl 1.28 Å, order 0.99"], "dipole_D": 1.26, "symmetry_number": 1}, "Ni(acac)Cl": {"spin": "triplet", "other_spins_over_it_kJ_mol": {"singlet, as one determinant that mixes spins (⟨S²⟩ is 0.71 in ωB97M-V), so the pure spin's gap can be twice this": {"ωB97M-V": 40.6, "PW6B95-D3(BJ)": 33.9, "PBE0-D3(BJ)": 38.5, "r²SCAN-D4": 34.6}}, "reacting_bonds": ["Ni–Cl 2.12 Å, order 1.01"], "charges_e": ["Ni +0.41"], "dipole_D": 6.18, "symmetry_number": 1}, "Hacac": {"spin": "singlet", "reacting_bonds": ["H–O 1.01 Å, order 0.86"], "dipole_D": 3.23, "symmetry_number": 1}}, "reaction_enthalpy_at_298_K_kJ_mol": {"ωB97M-V": 27.4, "PW6B95-D3(BJ)": 25.4, "PBE0-D3(BJ)": 20.8, "r²SCAN-D4": 27.4, "range": "6.6 kJ/mol, 26% of their mean size", "signs": "agree"}, "of_which_zero_point_kJ_mol": 11.6, "reaction_entropy_at_298_K_J_mol_K": 44.6, "ωB97M-V_reaction_free_energy_at_1_bar_kJ_mol": {"100 °C": 10.4, "200 °C": 5.7, "300 °C": 1.1, "400 °C": -3.3}, "paths": [{"whole_spin": "triplet", "tries": 176, "path": "The lowest found. A lower one may exist.", "stages": [{"repeated": "So it was repeated in ωB97X-V, which gave any structure and vibrations here. ", "saddle_between": "the reactants' complex and the products' complex, by descents on the potential, whose saddle is like this one", "imaginary_mode_cm-1": "658i", "enthalpy_over_the_free_reactants_at_298_K_kJ_mol": {"ωB97M-V": -17.4, "PW6B95-D3(BJ)": -12.0, "PBE0-D3(BJ)": -20.5, "r²SCAN-D4": -29.8, "range": "17.8 kJ/mol, 89% of their mean size", "signs": "agree"}, "of_which_zero_point_kJ_mol": -1.5, "entropy_at_298_K_J_mol_K": -142.5, "parting": ["Ni–O 2.01 Å, order 0.41; summed over that group's 2 donor atoms, 0.77", "H–Cl 1.51 Å, order 0.60"], "forming": ["Ni–Cl 2.57 Å, order 0.37", "H–O 1.26 Å, order 0.35"], "charge_on_the_first_reactants_atoms_e": 0.12, "spin_on_them": 1.96, "structure_Å": "Ni 0.00 0.00 0.00; C -3.18 2.73 0.37; H -4.27 2.63 0.27; H -2.95 3.37 1.24; H -2.78 3.22 -0.53; C -2.51 1.40 0.54; O -1.21 1.44 0.72; C -3.20 0.21 0.55; H -4.29 0.25 0.47; C -2.59 -1.09 0.70; C -3.51 -2.26 0.94; H -2.98 -3.20 0.73; H -4.42 -2.19 0.33; H -3.82 -2.26 2.00; O -1.36 -1.32 0.68; C -0.61 -0.46 -4.14; H -0.57 0.61 -4.41; H -0.08 -1.05 -4.90; H -1.67 -0.75 -4.11; C -0.01 -0.62 -2.76; O -0.63 0.00 -1.84; C 1.14 -1.42 -2.60; H 1.55 -1.89 -3.50; C 1.81 -1.66 -1.38; C 3.03 -2.55 -1.37; H 2.86 -3.38 -0.68; H 3.28 -2.94 -2.37; H 3.88 -1.97 -0.98; O 1.47 -1.20 -0.25; Cl 1.12 2.31 -0.17; H -0.31 2.21 0.31"}], "lowest_complexes_found": [{"what": "the products' complex", "enthalpy_over_the_free_reactants_at_298_K_kJ_mol": {"ωB97M-V": -62.9, "PW6B95-D3(BJ)": -57.9, "PBE0-D3(BJ)": -64.2, "r²SCAN-D4": -61.2, "range": "6.3 kJ/mol, 10% of their mean size", "signs": "agree"}, "entropy_at_298_K_J_mol_K": -134.3, "parting": ["Ni–O 2.03 Å, order 0.31", "H–Cl 4.70 Å, order 0.00"], "forming": ["Ni–Cl 2.19 Å, order 0.86", "H–O 1.00 Å, order 0.89"], "charge_on_the_first_reactants_atoms_e": 0.21, "spin_on_them": 1.93}, {"what": "the reactants' complex", "enthalpy_over_the_free_reactants_at_298_K_kJ_mol": {"ωB97M-V": -32.5, "PW6B95-D3(BJ)": -30.9, "PBE0-D3(BJ)": -36.5, "r²SCAN-D4": -36.3, "range": "5.6 kJ/mol, 16% of their mean size", "signs": "agree"}, "entropy_at_298_K_J_mol_K": -131.3, "parting": ["Ni–O 1.93 Å, order 0.53; summed over that group's 2 donor atoms, 0.96", "H–Cl 1.31 Å, order 0.92"], "forming": ["Ni–Cl 4.16 Å, order 0.00", "H–O 1.74 Å, order 0.07"], "charge_on_the_first_reactants_atoms_e": 0.1, "spin_on_them": 2.0}]}], "rates": {"°C": [100, 200, 300, 400], "log10_rate_constant_cm3_per_molecule_and_s": {"ωB97M-V": [-11.6, -11.9, -12.1, -12.2], "PW6B95-D3(BJ)": [-12.2, -12.4, -12.6, -12.6], "PBE0-D3(BJ)": [-11.1, -11.5, -11.8, -12.0], "r²SCAN-D4": [-11.0, -10.7, -11.0, -11.2], "range": [1.2, 1.7, 1.6, 1.4]}, "ωB97M-V_log10_chance_per_collision": [-2.2, -2.5, -2.7, -2.9], "ωB97M-V_limited_at_300_°C_by": "a saddle", "ωB97M-V_tunnelling_factor_at_the_highest_saddle": [1.0, 1.0, 1.0, 1.0]}, "doubts": ["Some of these results are doubtful; see the notes after them."], "notes_on_the_results": {"doubts": ["Ni(acac)2 is lower as a singlet in PW6B95-D3(BJ) (4 kJ/mol) and r²SCAN-D4 (17 kJ/mol), but every method's values are for the triplet.", "Its highest saddle lies below the free reactants in electronic energy, where transition-state theory overstates the rate. No barrier was sought on the way into the complex before it."]}, "run_times": ["search over shapes, conformers and spins, with the learned potential OrbMol-v2 (29 atoms): 203 s on 16 vCPUs (AMD EPYC).", "ωB97X-D3(BJ) relaxations and vibrations, and single points in four functionals, in PySCF (29 atoms): 9,470 s on 16 vCPUs (AMD EPYC).", "search over shapes, conformers and spins, with the learned potential OrbMol-v2, 3 runs (2 to 16 atoms): 10 to 80 s each on 4 vCPUs (AMD EPYC).", "ωB97X-D3(BJ) relaxations and vibrations, and single points in four functionals, in PySCF (2 atoms): 8 s on 4 vCPUs (AMD EPYC).", "ωB97X-D3(BJ) relaxations and vibrations, and single points in four functionals, in PySCF, 2 runs (15 to 16 atoms): 399 to 6,418 s each on 8 vCPUs (AMD EPYC).", "search for a reaction's path, with the learned potential OrbMol-v2, 2 runs (31 atoms): 730 to 1,623 s each on 16 vCPUs (AMD EPYC, Intel Xeon).", "ωB97X-D3(BJ) saddle search and vibrations, and single points in four functionals, in PySCF (31 atoms): 13,461 s on 16 vCPUs (Intel Xeon).", "ωB97X-V saddle search and vibrations, and single points in four functionals, in PySCF (31 atoms): 9,473 s on 32 vCPUs (AMD EPYC).", "ωB97X-D3(BJ) relaxation of a complex, its vibrations, and single points in four functionals, in PySCF, 2 runs (31 atoms): 12,415 to 12,907 s each on 16 vCPUs (AMD EPYC)."]}